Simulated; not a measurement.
{"formula": "Ni8In2As", "space_group": "P4/mmm", "property": "magnetic ground state among collinear orders", "method": {"name": "r²SCAN", "program": "dft", "known_error": "On metals of V to Ni other than oxides and halides in our tests, it told rightly whether a magnet has a net moment or is an antiferromagnet in 82 of 96, made strong magnets' net moments 14% too large on average, and gave moments to 13 of 22 that have no magnetic order. Its competing phases and elements may have used any of our builds. Put on one zero, their energies agreed within 0.13 meV per atom in nine of ten, but about one magnetic run in fifty ended in another state."}, "notes": ["The moments are spins alone, and a site's is that within a sphere whose radius is about 0.4 of its atom's shortest bond.", "A label such as Ni1 counts that element's sites, in the structure's order.", "Moments that are too large can reverse the polarisation's sign, as they do in iron.", "In our tests r²SCAN made most magnetic metals' net moments too large, a few by over half. A weak moment can be several times too large, and even a large one may not be real."], "caution": "Some of these results are doubtful; see the notes after them.", "values": {"magnetic_order": "ferromagnetic", "kind_of_order_is_decided_in_this_method": false, "net_moment_μB_per_formula_unit": 0.53, "magnetisation_T": 0.044, "site_moments_μB": {"Ni1": 0.23, "Ni2": 0.11}, "spin_polarisation_at_fermi_level_percent": -61, "list_of_orders": [{"order": "parallel spins", "energy_meV_per_magnetic_atom": 0}, {"order": "spins opposed in all of the Ni1–Ni1 pairs at 10.15 Å", "energy_meV_per_magnetic_atom": 1.2}, {"order": "no moments", "energy_meV_per_magnetic_atom": 6.8}]}, "structure": {"cell": {"a": 3.715, "c": 10.147}, "sites": [["Ni", "2e", 0, 0.5, 0.5], ["Ni", "2g", 0, 0, 0.3231], ["Ni", "4i", 0, 0.5, 0.1357], ["In", "2h", 0.5, 0.5, 0.3176], ["As", "1a", 0, 0, 0]], "relaxed_in": "r²SCAN", "starting_structure": "a guess, made by putting other elements into another crystal's structure, and relaxing or resizing it with learned potentials"}, "ground_state": {"method": "r²SCAN", "program": "dft", "energy_above_hull_meV_per_atom": 33}, "notes_on_the_results": {"notes": ["By their coarse meshes of k-points, the list's energies can be several meV off.", "The polarisation is averaged over about 0.1 eV, and is negative since it favours the minority spin.", "The magnetic order is undecided, since the lowest states are too close to rank with confidence. One of them has opposed spins and no net moment, and the values are for another. DFT often gives a metal weak moments that the real one lacks, so this one's may not be real.", "This is the lowest state found from 11 collinear starts. The list's distances and energies, per magnetic atom, are from rougher runs with fewer k-points, on the structure relaxed from parallel spins. With the full k-points, and relaxed only where that promised a gain, the best other state lies 0.5 meV per magnetic atom higher. The atoms that count as magnetic here are 1/4 of the Ni."]}}